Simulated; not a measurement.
{"title": "Mg dissolved in ordered Ti₂CN", "series": ["Guests in ordered Ti₂CN, between the sites", "Guests in ordered Ti₂CN, on the Ti site", "Mg in conducting nitrides, between the sites", "Mg in conducting nitrides, on a metal's site"], "method": "Plane-wave PAW DFT in our DFT code, in a neutral periodic cell of the ideal crystal, of fixed size, at 0 K, with no zero-point energy or spin–orbit coupling. The learned potential PET-OMat-S 1.0 proposed starting structures, and gives none of the values. r²SCAN relaxed them with quicker settings: a 2×2×2 k-mesh, a smearing of 0.2 eV, coarser grids, larger cores for a host's late metals, and plane waves that fade out around 390 eV. r²SCAN's energies are single points at those structures, on a 6×6×6 mesh (interpolated from a coarser one) with that cutoff at 510 eV and a search for lower electronic and magnetic states, and are extrapolated from a smearing of 0.1 eV to none. PBEsol, RPBE and optB86b-vdW gave single points on the coarse mesh, with spin only where r²SCAN has moments and with those structures stretched to each one's own lattice, and take r²SCAN's correction for the mesh.", "definitions": "A solution energy is that of putting one guest atom in the crystal, and is positive where that costs energy. The guest comes from hexagonal close-packed Mg. A removed host atom joins its own pure element (hexagonal close-packed Ti; diamond; N₂ gas), so energies for different sites aren't for one equilibrium. A relaxation volume is by how much the defect would swell the crystal at a fixed shape (which the bulk modulus also assumes), from the cell's pressure. The strain energy is roughly what that swelling would take off the solution energy, and hasn't been taken off.", "known_errors": "These solution energies haven't been checked against measurements. In tests, a final mesh 1.6 times as dense moved 9 solution energies by 0.03 eV on average (0.9% of their size, and 0.06 eV at most). Cells of twice the size moved 15 solution energies by 0.05 eV on average (1.4% of their size, and 0.19 eV at most). VASP in our DFT code's place moved 9 solution energies by 0.01 eV on average (0.3% of their size, and 0.03 eV at most).", "host": {"name": "ordered Ti₂CN", "structure": "rock salt with C and N in the γ-LiFeO₂ order, as a model of the random alloy", "space_group": "I4_1/amd (141)", "r²SCAN lattice constants, Å": [4.272, 4.272, 8.582], "r²SCAN bulk modulus, GPa": 280, "supercell": "128 sites, at least 12.08 Å from their images", "formation energy, eV per atom": {"r²SCAN": -1.54, "PBEsol": -1.47, "RPBE": -1.24, "optB86b-vdW": -1.49}, "r²SCAN mean Bader charges, e": {"Ti": 1.83, "C": -1.9, "N": -1.76}}, "sites": {"on the Ti site": {"solution energy, eV": {"against pure Ti": {"r²SCAN": 2.54, "PBEsol": 2.84, "RPBE": 2.53, "optB86b-vdW": 2.64}}, "agreement": "r²SCAN, PBEsol, RPBE and optB86b-vdW put it from 2.53 to 2.84 eV, a spread of 12% of r²SCAN's value.", "in r²SCAN": {"guest's nearest atoms' distances, Å": {"N": [2.16, 2.18, 2.18], "C": [2.18, 2.18, 2.23]}, "guest's Bader charge, e": 1.7, "guest's Bader volume, Å³": 4.4, "guest's moment, μB": 0.0, "relaxation volume, Å³": 1.2, "those distances in the perfect crystal, Å": {"C": [2.12, 2.14, 2.14], "N": [2.14, 2.14, 2.17]}, "guest's distance from the site, Å": 0.05, "largest move of a host atom, Å": 0.06, "strain energy of the fixed cell, eV": 0.0, "atoms around the guest (x y z from it, Å)": "N 0.00 0.00 -2.16; C 0.00 -2.18 0.02; C 0.00 2.18 0.02; N -2.18 0.00 0.02; N 2.18 0.00 0.02; C 0.00 0.00 2.23; Ti 0.00 -2.14 -2.10; Ti 0.00 2.14 -2.10; Ti 0.00 -2.13 2.13; Ti 0.00 2.13 2.13; Ti -2.13 2.13 0.00; Ti 2.13 -2.13 0.00; Ti -2.13 -2.13 0.00; Ti 2.13 2.13 0.00; Ti -2.13 0.00 -2.13; Ti 2.13 0.00 -2.13; Ti -2.12 0.00 2.18; Ti 2.12 0.00 2.18"}}, "added, as an interstitial": {"solution energy, eV": {"r²SCAN": 8.82, "PBEsol": 8.96, "RPBE": 8.54, "optB86b-vdW": 8.67}, "agreement": "r²SCAN, PBEsol, RPBE and optB86b-vdW put it from 8.54 to 8.96 eV, a spread of 5% of r²SCAN's value.", "in r²SCAN": {"form": "The guest lies off the sites, 1.77 Å from the nearest.", "guest's nearest atoms' distances, Å": {"N": [1.9, 1.9], "C": [1.99, 1.99], "Ti": [2.2, 2.2, 2.3, 2.3]}, "guest's Bader charge, e": 1.58, "guest's Bader volume, Å³": 3.8, "guest's moment, μB": 0.0, "relaxation volume, Å³": 19.7, "atoms around the guest (x y z from it, Å)": "N 1.14 -1.00 1.14; N -1.14 -1.00 -1.14; C -1.10 1.24 1.10; C 1.10 1.24 -1.10; Ti 1.36 -1.11 -1.34; Ti -1.36 -1.11 1.34; Ti 1.23 1.49 1.24; Ti -1.23 1.49 -1.24; Ti -1.07 -3.07 -1.05; Ti 1.07 -3.07 1.05; C 1.08 -3.09 -1.09; C -1.08 -3.09 1.09", "strain energy of the fixed cell, eV": 0.27}}}, "run_times": ["r²SCAN relaxation of the perfect supercell, in our DFT code (128 atoms): 63 s on 16 vCPUs (AMD EPYC).", "r²SCAN single points at the full cutoff, on the fine mesh with a search for lower electronic states, and on the coarse mesh, in our DFT code (128 atoms): 909 s on 16 vCPUs (AMD EPYC).", "single points in PBEsol, RPBE, optB86b-vdW, in our DFT code (128 atoms): 143 s on 8 vCPUs (AMD EPYC).", "relaxations of a reference crystal or molecule in each functional, in our DFT code, 10 runs (2 to 8 atoms): 5 to 119 s each on 8 vCPUs (AMD EPYC).", "a search for single sites' forms with the learned potential PET-OMat-S 1.0, which only proposes structures (128 atoms): 50 s on 4 vCPUs (AMD EPYC).", "r²SCAN relaxations of one site, in our DFT code (128 atoms): 98 s on 8 vCPUs (AMD EPYC 9755).", "r²SCAN single points at the full cutoff, on the fine mesh with a search for lower electronic states, and on the coarse mesh, in our DFT code, 4 runs (128 to 129 atoms): 40 to 48 s each on one H100.", "single points in PBEsol, RPBE, optB86b-vdW, in our DFT code, 2 runs (128 to 129 atoms): 13 to 26 s each on one H100.", "a search for forms and paths with the learned potential PET-OMat-S 1.0, which only proposes structures (129 atoms): 397 s on 8 vCPUs (Intel Xeon).", "a stretch of the search for the lowest path, which is many r²SCAN relaxations and elastic bands, in our DFT code (129 atoms): 154 s on one H100."]}